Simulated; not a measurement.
{"property": "how strain changes a point defect's energies", "host": "monoclinic HfO2", "formula": "HfO2", "defect": "Ba on a site of Hf paired with an interstitial Li", "symbol": "Ba_Hf–Li_i", "method": "Plane-wave PAW DFT, in a supercell of 144 sites with one k-point away from Γ, Gaussian smearing of 0.01 eV and no symmetry, at 0 K and without vibrations, dispersion or spin–orbit coupling. Each charge starts from its own lowest site, structure and spin, which a search of many sites, rebonded shapes and random moves had found in r²SCAN and HSE06, without strain and with an older build. HSE06 relaxed the atoms to 0.005 eV/Å without strain, and to 0.01 at each strain of the series. DD-r²SCAN and r²SCAN each moved the atoms again, without strain. Each method has its own lattice and elastic constants, and its cutoff's middle is 510 eV in HSE06, 570 eV in DD-r²SCAN and 570 eV in r²SCAN. DD-r²SCAN is a dielectric-dependent global hybrid on r²SCAN, whose 22.0% of exact exchange is the inverse of r²SCAN's optical permittivity. Each relaxed cell was searched for lower electronic states. A strained one starts from the unstrained structure and magnetic order, so another form may come lower under strain. Dipoles come from the stress less the perfect supercell's, averaged over the defect's own symmetry. Charged formation energies have Kumagai and Oba's correction, with r²SCAN's static permittivity and its slope in the strain. Their dipoles take the band edge's own slope, in place of the program's estimated offset.", "known_error": "Against measurements, and as a share of their mean size, HSE06 missed the volumes of 12 dopants in Si, Ge, GaAs and diamond by 20% on average, the pressure shifts of 16 levels in Si, Ge, GaAs and InP by 19%, and the traceless dipoles of 6 defects in Si and diamond by 26%, with every clear sign right. Most of those levels' shifts are largely the band's own. No other host was checked, and so no oxide or nitride.", "definitions": "Strain and stress are positive in tension. The conventional cell's a lies along x and its b in the plane of x and y, and tensors are listed as xx, yy, zz, yz, xz and xy. The elastic dipole is minus the formation energy's slope in the strain, with the atoms' chemical potentials fixed. The relaxation volume is that energy's slope in the pressure, where 1 Å³ is 6.24 meV/GPa. It's the crystal's change of volume at a fixed number of sites. An atom's listed neighbours are only its nearest, and may leave out bonds that are over about a tenth longer. A charged defect's values depend on where its electrons go, and have the Fermi level tied to the valence band's top unless they name the conduction band. Where a strain splits either edge, dipoles and slopes take its mean, while the series takes the highest valence state and the lowest conduction one. Under biaxial strain the crystal is a film on the named plane with a free face, and under uniaxial stress a bar along the named direction with free sides, both by linear elasticity. The values hold only for the printed form and its copies under the host's symmetry. Any form on an unlike site or along an unlike bond wasn't strained, though it can lie close in energy and have slopes of the other sign.", "notes": ["By the search it can also take the charge +1, at which it wasn't strained.", "At a biaxial strain of +2% in HSE06, the charge -1 may have changed its form, as an atom moved 0.34 Å."], "host_crystal": {"space_group": "P2_1/c", "a_b_c_Å": {"HSE06": [5.127, 5.174, 5.302], "DD-r²SCAN": [5.102, 5.164, 5.274], "r²SCAN": [5.113, 5.182, 5.295]}, "β_in_HSE06_degrees": 99.6, "volume_per_atom_Å3": {"HSE06": 11.56, "DD-r²SCAN": 11.42, "r²SCAN": 11.53}, "bulk_modulus_GPa": {"HSE06": 209, "DD-r²SCAN": 202, "r²SCAN": 195}, "elastic_constants_in_HSE06_GPa": {"C11": 358, "C12": 180, "C13": 107, "C15": 45, "C22": 421, "C23": 174, "C25": -9, "C33": 305, "C35": 2, "C44": 97, "C46": -11, "C55": 101, "C66": 141}, "band_gap_eV": {"HSE06": 5.72, "DD-r²SCAN": 6.59, "r²SCAN": 4.59}, "gap_under_pressure_meV_per_GPa": {"HSE06": 0.4, "DD-r²SCAN": 7.8, "r²SCAN": 5.4}, "dipole_to_add_per_unit_charge_for_the_conduction_band_in_HSE06_eV": [0.9, 1.7, -2.1, 0.0, -2.7, 0.0]}, "states": [{"charge": -1, "net_spin_μB": 0, "structure_in_HSE06": {"point_group_within_0.1_Å": "1", "in_words": "One Ba has 7 O at 2.35 to 2.64 Å and 1 Hf at 3.35 Å, and lies 0.29 Å from a site of Hf, which in the perfect crystal has 7 neighbours at a mean 2.15 Å. One Li lies between the sites, with 4 O at 1.81 to 2.00 Å and 1 Hf at 2.62 Å. The host's other largest moves are O by 0.66 Å, O by 0.39 Å, O by 0.36 Å and O by 0.30 Å.", "nearest_atoms_Å": ["Li 0.90 -1.46 0.94", "Ba -0.88 1.44 -0.96", "O 0.13 -0.33 2.15", "O -0.30 -2.81 1.02", "O 0.91 0.06 -0.19", "O 2.45 -2.41 0.11", "O 0.10 3.47 -1.61", "O -1.95 -0.08 -2.49", "O -0.23 2.29 1.32", "O -2.38 -0.10 0.43", "O -2.32 2.78 -2.66", "Hf 1.90 -1.05 -1.44", "O -2.77 2.81 0.26", "Hf 1.44 1.21 1.44"]}, "Bader_charges_and_volumes_in_HSE06": "Ba +1.55 e and 19.4 Å³; Li +0.87 e and 2.5 Å³; the perfect host's Hf +2.77 e and 9.8 Å³; the perfect host's O -1.39 e and 12.5 Å³", "elastic_dipole_eV": {"HSE06": [36.5, 32.7, 30.7, -1.2, 2.9, 6.0], "DD-r²SCAN": [37.3, 34.2, 32.1, -1.6, 3.0, 5.6], "r²SCAN": [36.2, 33.3, 30.7, -1.5, 3.0, 5.4]}, "relaxation_volume_Å3": {"HSE06": 25.2, "DD-r²SCAN": 26.7, "r²SCAN": 26.7}, "relaxation_volume_with_the_Fermi_level_at_the_conduction_band_Å3": {"HSE06": 25.1, "DD-r²SCAN": 25.5, "r²SCAN": 25.8}, "slopes_of_the_formation_energy": {"meV_per_%_of_biaxial_strain": {"(0 0 1)": {"HSE06": -400, "DD-r²SCAN": -401, "r²SCAN": -393}}, "meV_per_%_of_strain_under_uniaxial_stress": {"[1 0 0]": {"HSE06": -186, "DD-r²SCAN": -198, "r²SCAN": -188}}}}], "agreement_of_the_methods": "Each of the defect's volumes and slopes has 3 methods. Of the 4 that aren't close to zero, they agree on every sign, and their range is a median 4% of the largest size.", "series_in_HSE06": {"hydrostatic_pressure": {"volume_change_%": [-1.5, 0.0, 1.5], "pressure_GPa": [3.05, 0.0, -3.16], "band_gap_eV": [5.732, 5.718, 5.723], "charge_-1": {"change_in_formation_energy_meV": [494, 0, -495], "mean_distance_from_Ba_to_its_6_nearest_O_Å": [2.458, 2.47, 2.485], "mean_distance_from_Li_to_its_4_nearest_O_Å": [1.869, 1.882, 1.894]}}, "biaxial_strain_on_(0 0 1)": {"strain_%": [-2.0, -1.0, 0.0, 1.0, 2.0], "stress_GPa": [-8.91, -4.41, 0.0, 4.24, 8.28], "volume_change_per_unit_strain": 1.08, "band_gap_eV": [5.882, 5.782, 5.718, 5.67, 5.63], "rise_of_the_valence_top_beyond_its_mean_slope_meV": [-37, -8, 0, -7, -28], "charge_-1": {"change_in_formation_energy_meV": [825, 405, 0, -398, -798], "mean_distance_from_Ba_to_its_6_nearest_O_Å": [2.451, 2.461, 2.47, 2.48, 2.489], "mean_distance_from_Li_to_its_4_nearest_O_Å": [1.861, 1.869, 1.882, 1.896, 1.93]}}, "uniaxial_stress_along_[1 0 0]": {"strain_%": [-1.0, 0.0, 1.0], "stress_GPa": [-2.48, 0.0, 2.59], "volume_change_per_unit_strain": 0.49, "band_gap_eV": [5.737, 5.718, 5.7], "charge_-1": {"change_in_formation_energy_meV": [181, 0, -194], "mean_distance_from_Ba_to_its_6_nearest_O_Å": [2.47, 2.47, 2.472], "mean_distance_from_Li_to_its_4_nearest_O_Å": [1.875, 1.882, 1.888]}}}, "run_times": ["HSE06 relaxation and search for lower states of the perfect supercell, in the DFT code (144 atoms): 42 s on one H200.", "HSE06 relaxation and search for lower states, in the DFT code (145 atoms): 42 s on one H100.", "HSE06 relaxations and searches for lower states under strain of the perfect supercell, in the DFT code, 2 runs (144 atoms): 76 to 92 s each on one H200.", "HSE06 relaxations and searches for lower states under strain of the perfect supercell, in the DFT code (144 atoms): 138 s on one H100.", "HSE06 relaxations and searches for lower states under strain, in the DFT code (145 atoms): 283 s on one H100.", "DD-r²SCAN relaxation and search for lower states of the perfect supercell, in the DFT code (144 atoms): 56 s on one H200.", "DD-r²SCAN relaxation and search for lower states, in the DFT code (145 atoms): 58 s on one H100.", "r²SCAN relaxation and search for lower states of the perfect supercell, in the DFT code (144 atoms): 178 s on 16 vCPUs (AMD EPYC).", "r²SCAN relaxation and search for lower states, in the DFT code (145 atoms): 259 s on 16 vCPUs (Intel Xeon 6975P-C)."]}